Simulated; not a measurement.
{"formula": "Rb2Al(IO3)6", "space_group": "R-3", "property": "Bader charges", "method": {"name": "r²SCAN, with Bader's analysis of the density", "program": "our DFT code", "known_error": "In our tests on over 100 crystals, our DFT code's and VASP's mean charges of an element differed by 0.01 e in the median, and by about 0.3 e at most, in perchlorates, where our DFT code's match a calculation with all the electrons."}, "notes": ["Sites are numbered by element in the order of the structure's list, and are given only where an element's atoms differ by 0.05 e or more.", "A Bader charge is not an oxidation state: in a salt it's usually smaller, and in an alloy it also counts how the atoms share the space.", "Our own script averages the atoms' charges, and gives any maximum of the density on a bond between two like atoms of a non-metal or metalloid to those atoms.", "Electrons between the atoms, as in an electride, count as an atom's unless the density has a maximum there.", "The values leave out spin–orbit coupling.", "The remaining notes are on the crystal's structure and ground state.", "Without a U, r²SCAN can turn an insulating oxide or halide with moments into a metal.", "r²SCAN can give a metal moments that are too large, or that the real one lacks, and can choose the wrong order."], "caution": "The crystal's structure or ground state is in some doubt; see the notes after the results.", "structure": {"cell": {"a": 11.389, "c": 11.278}, "sites": [["Rb", "6c", 0, 0, 0.3332], ["Al", "3a", 0, 0, 0], ["I", "18f", 0.0269, 0.4115, 0.7737], ["O", "18f", 0.0406, 0.5681, 0.3668], ["O", "18f", 0.0626, 0.1511, 0.1038], ["O", "18f", 0.061, 0.5377, 0.1243]], "relaxed_in": "r²SCAN", "starting_structure": "a guess, made by putting other elements into another crystal's structure, and relaxing or resizing it with learned potentials"}, "values": {"mean_charges_e": {"Rb": 0.9, "Al": 2.61, "I": 2.74, "O": -1.16}, "charges_of_unlike_sites_e": {"O1": -1.11, "O2": -1.26, "O3": -1.1}, "mean_basin_volumes_Å3": {"Rb": 24.6, "Al": 3.2, "I": 16.0, "O": 15.2}}, "ground_state": {"method": "r²SCAN", "program": "our DFT code", "energy_above_hull_meV_per_atom": 16, "magnetic_order": "ferromagnetic", "kind_of_order_is_decided_in_this_method": false}, "notes_on_the_results": {"notes": ["The remaining notes are on the crystal's structure and ground state.", "The magnetic order is undecided, since no order with opposed spins was tried.", "The ground state's Fermi level lies about 0.1 eV below a gap of about 3.7 eV, with 1 hole between them for every 27 atoms. A functional without exact exchange, or a high symmetry, can spread out a carrier that the real crystal traps."]}, "run_times": {"this_property": ["Our DFT code, r²SCAN single point with Bader charges (27 atoms, 250 k-points, spin-polarised): 99 s on 16 vCPUs (Intel Xeon)."]}}